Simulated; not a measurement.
{"material": "I4/mcm CuAl₂(110) on P-3m1 SrMg₂Bi₂(0001)", "family": "metals on semiconductors and insulators", "design": {"substrate": "SrMg2Bi2", "film": "CuAl2", "fit": 1}, "method": "One abrupt interface between two stoichiometric slabs in vacuum, at 0 K, with the film strained to the substrate. Indices are on the axes of each space group's standard setting. Each crystal was relaxed beforehand in r²SCAN+rVV10 in VASP. The learned potential PET-MAD ranked its faces and endings, and with D3 chose the arrangement, and but for magnetic metals and some other magnets set the film's thinning and inner displacements and each slab's far face, which DFT holds as they are. r²SCAN+rVV10 in our DFT code (PAW, 480 eV, dipole correction) relaxed up to 6 Å on each side of the interface, and the same atoms of each slab alone, for up to three pairs of endings. The values are those of the pair with the highest work of separation less the cost of its two cuts, which is the potential's less what the bare slabs gain in DFT. Band edges are those of the unstrained bulk crystals in HSE06, plus any spin–orbit shift, lined up by the atoms' potentials in each slab's middle, and followed to the interface along any field there. The spin–orbit shifts of SrMg₂Bi₂ are HSE06's own, on that build. They're how far the whole zone's edges move, against the mean potential, when the coupling is turned on.", "check_against_measurements": {"summary": "The barriers were compared with published measurements on 249 pairs, whatever face was measured and with a pair's two barriers related by its measured gap, and were 0.45 eV off for electrons and 0.53 for holes (root mean square), with the largest misses on wide gaps. Their differences between two substrates under one metal beat predicting none, though for electrons only narrowly without the gaps of over 5 eV, but those between two metals on one substrate didn't: they were 0.44 eV off against 0.38, though 70% of those measured at 0.2 eV or more had the right sign. The works were compared with those of 62 pairs, mostly from liquid drops on ceramics or glass and then raised by 28% (the median by which the solid metals' calculated surface energies exceed their liquids' measured surface tensions), and were 0.76 J/m² too high on average, most of all on nitrides, SiC and diamond, and their differences were worse than predicting none (1.04 against 0.54 J/m²). The dipole is unchecked. Where two metals' barriers were calculated to differ by 0.65 eV or more, the measured difference was typically a third of that, so a ranking of metals is the calculation's, and may not hold in real contacts. The 25 electron barriers that were calculated at 0.6 eV or less, with 1.5 eV or more for holes, were 0.5 eV too low on average. About a fifth of the library was added after this comparison: most of its magnets, ordered alloys and semimetals, every crystal of over 24 atoms, and those with Pr, Nd or a noble gas. Eleven electron barriers with those metals, seven of them Cr's, were then 0.77 eV off, or 0.43 without Cr on BN, which was 2.2 eV too low. Three more were stopped unfinished.", "properties": {"electron barrier": {"bar": "missed, with an error in a change of substrate of 0.63 eV, against a bar of 0.40 and 1.31 for predicting no change", "least_change_taken_as_resolved": "0.65 eV"}, "hole barrier": {"bar": "missed, with an error in a change of substrate of 0.80 eV, against a bar of 0.40 and 1.71 for predicting no change", "least_change_taken_as_resolved": "0.8 eV"}}, "failed": {"a barrier's change between two metals on one substrate": "an error of 0.44 eV, against a bar of 0.40 and 0.38 for predicting no change", "work of separation": "an error in a change of 1.04 J/m², against a bar of 0.45 and 0.54 for predicting no change"}}, "known_limit": "Against measurements of liquid metals on crystals with a gap, this method's works of separation did worse than predicting no change. They are those of ideal, clean faces, and can be many times the measured ones, above all on diamond, SiC and nitrides.", "warnings": ["Nothing tests how far the two crystals would react in time, or whether this interface could be grown. Other faces, endings or oxygen contents can give very different values."], "caution": "Some of these results are doubtful; see the notes after them.", "substrate": {"formula": "SrMg2Bi2", "space_group": "P-3m1", "lattice_lengths_A": [4.796, 4.796, 7.939], "face": "(0001)", "cells_in_the_ending": 1, "outer_planes_before_relaxing": "Mg, Bi at 1.0 Å, Sr at 3.0 Å", "on_the_relaxed_bare_face": "each element's outermost atom lies at a depth of 0.0 Å for Mg, 0.6 Å for Bi and 2.7 Å for Sr", "hse06_gap_eV": 0.48, "r2scan_rvv10_gap_without_spin_orbit_coupling_eV": 1.14, "spin_orbit_coupling_included": true, "bare_ionisation_energy_eV": 3.39, "bare_electron_affinity_eV": 2.91}, "film": {"formula": "CuAl2", "space_group": "I4/mcm", "lattice_lengths_A": [5.99, 5.99, 4.791], "face": "(110)", "cells_in_the_ending": 1, "outer_planes_before_relaxing": "Al, Cu₂ at 0.8 Å, Al at 1.5 Å, Al₂ at 2.9 Å", "on_the_relaxed_bare_face": "each element's outermost atom lies at a depth of 0.0 Å for Al and 0.5 Å for Cu", "note": "The lattice lengths are the unstrained crystal's, and the bare levels the strained film's.", "bare_work_function_eV": 4.48}, "fit": "1 cell of CuAl₂(110) on 1 of SrMg₂Bi₂(0001), with [1-11] along [11-20], in 19.9 Å² and 33 atoms; the film is strained by +0.1% and −1.9% in the plane and +0.8% along its normal", "values": {"electron_barrier_eV": null, "hole_barrier_eV": null, "work_of_separation_J_per_m2": 1.43, "shortest_distance_across_A": 2.77, "interface_dipole_eV": null}, "standard_errors": {"electron_barrier_eV": null, "hole_barrier_eV": null, "interface_dipole_eV": null}, "definitions": {"electron_barrier_eV": "The substrate's conduction edge less the Fermi level.", "hole_barrier_eV": "The Fermi level less the substrate's valence edge.", "work_of_separation_J_per_m2": "The energy to part the interface into two relaxed slabs, with the film still strained.", "shortest_distance_across_A": "The shortest distance between an atom of the substrate and one of the film.", "interface_dipole_eV": "How far joining raises the film's levels against the substrate's, from where a common vacuum level puts them.", "standard_errors": "Rough allowances for tied endings, a field in a slab, charge in r²SCAN's bands or a semimetal's gap on the k-mesh. They aren't statistical, and leave out the method's own error."}, "search": ["the learned potential PET-MAD, with D3's dispersion, relaxed 32 placings of 2 pairs of endings, and has a work of separation of 1.53 J/m² for this one", "SrMg₂Bi₂ ends, before relaxing and in one cell of its face, in Mg, Bi at 1.0 Å, Sr at 3.0 Å", "CuAl₂ ends, before relaxing and in one cell of its face, in Al, Cu₂ at 0.8 Å, Al at 1.5 Å, Al₂ at 2.9 Å"], "other_endings": null, "bonding": "shortest distance across 2.77 Å (Cu–Mg, the film's atom first); contacts within 1.17 times their covalent radii and 0.7 Å of both atoms' shortest: Cu–Mg 10.0 per nm² at 2.77 Å, Al–Bi 5.0 per nm² at 2.85 Å", "structure": {"cell_A": [[4.796, 0.0, 0.0], [-2.398, 4.153, 0.0], [0.0, 0.0, 48.0]], "symbols": "Mg Bi Sr Bi Mg Mg Bi Sr Bi Mg Mg Bi Sr Bi Mg Al Al Al Cu Cu Al Al Al Al Cu Cu Al Al Al Al Cu Cu Al", "substrate_atoms": 15, "positions_from_the_learned_potential_A": [[2.4, 1.39, 6.6], [-0.0, 2.77, 7.17], [0.0, 0.0, 9.3], [2.4, 1.38, 11.33], [-0.0, 2.77, 12.29], [2.4, 1.38, 14.28], [-0.0, 2.77, 15.24], [0.0, 0.0, 17.26], [2.4, 1.38, 19.27], [-0.0, 2.77, 20.23], [2.4, 1.38, 22.22], [-0.0, 2.77, 23.18], [2.39, 4.15, 25.21], [2.38, 1.38, 27.18], [-0.0, 2.77, 28.34], [-1.08, 2.17, 41.4], [1.35, 0.81, 41.4], [1.34, 3.57, 40.15], [0.14, 1.49, 39.25], [-1.06, 3.57, 39.24], [2.54, 1.49, 38.52], [0.11, 0.09, 37.13], [0.19, 2.9, 37.13], [2.54, 1.49, 35.81], [-1.06, 3.57, 35.03], [0.15, 1.49, 35.02], [1.34, 3.57, 34.18], [-1.09, 2.16, 32.91], [1.37, 0.81, 32.89], [1.35, 3.56, 31.43], [0.14, 1.48, 30.79], [-1.05, 3.55, 30.79], [2.53, 1.47, 30.01]], "relaxed_positions_A": [[2.4, 1.39, 6.6], [-0.0, 2.77, 7.17], [0.0, 0.0, 9.3], [2.4, 1.38, 11.33], [0.0, 2.77, 12.29], [2.4, 1.38, 14.28], [0.0, 2.77, 15.24], [0.0, 0.0, 17.26], [2.4, 1.38, 19.27], [0.0, 2.77, 20.23], [2.4, 1.38, 22.22], [0.0, 2.77, 23.18], [2.39, 4.15, 25.2], [2.39, 1.39, 27.18], [-0.01, 2.78, 28.33], [-1.08, 2.16, 41.4], [1.35, 0.8, 41.4], [1.34, 3.56, 40.16], [0.14, 1.48, 39.25], [-1.06, 3.56, 39.25], [2.54, 1.48, 38.52], [0.11, 0.08, 37.13], [0.19, 2.89, 37.13], [2.55, 1.48, 35.81], [-1.05, 3.56, 35.03], [0.15, 1.48, 35.02], [1.35, 3.56, 34.22], [-1.09, 2.15, 32.9], [1.38, 0.81, 32.88], [1.33, 3.54, 31.46], [0.12, 1.47, 30.77], [-1.07, 3.54, 30.78], [2.51, 1.46, 30.03]], "largest_force_eV_per_A": 0.017}, "notes_on_the_results": {"warnings": ["The comparison with measurements had no search of the whole zone, and took every spin–orbit shift from r²SCAN, so it doesn't test how the edges of SrMg₂Bi₂ are found here."], "why_null": "Values of electron_barrier_eV, hole_barrier_eV, interface_dipole_eV and other_endings that aren't known to be sound are left out."}, "run_times": ["structure search with the learned potential PET-MAD and D3 (33 atoms): 70 s on 16 vCPUs (Intel Xeon).", "r²SCAN+rVV10 potentials and edges of a bulk crystal in our DFT code (5 atoms): 5 s on 16 vCPUs (AMD EPYC).", "HSE06 band edges of a bulk crystal in our DFT code (5 atoms): 10 s on 16 vCPUs (AMD EPYC).", "r²SCAN+rVV10 relaxation of a slab in our DFT code, 5 runs (15 to 33 atoms): 18 to 145 s each on 16 vCPUs (AMD EPYC, Intel Xeon).", "r²SCAN+rVV10 single point of a slab in our DFT code, 5 runs (15 to 33 atoms): 16 to 44 s each on 16 vCPUs (AMD EPYC).", "HSE06 band edges of SrMg₂Bi₂, at listed points and over the zone, in our DFT code (5 atoms): 22 s on 16 vCPUs (Intel Xeon).", "HSE06 band edges of SrMg₂Bi₂ over the zone, without and with spin–orbit coupling, each started from r²SCAN, in our DFT code (5 atoms): 219 s on 16 vCPUs (Intel Xeon)."]}